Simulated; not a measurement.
{"series": "Guests at the Σ3 (110) twist boundary of W (bcc)", "what_changes": "the guest", "about": "These values are gathered from the members' own records, and the series may have further members that aren't given here. A pair of members is compared in the methods that have both. The methods disagree on it if two put it in opposite orders, each by more than any stated margin, and it's otherwise too close to tell if one is within that margin. Signs are counted likewise. A percentage is null where the mean size is within the margin. Agreement between methods doesn't show that they're right.", "quantities": [{"quantity": "segregation energy, in eV: the guest's lowest form at the boundary less its lowest in the bulk, so negative where it's bound", "methods_and_checks": ["r²SCAN relaxations, from a learned potential's search, with the other methods as single points on those structures, scaled to their own lattices. They're at 0 K, with one guest in a small periodic cell. In our tests on 14 cases in metals, twice the area moved the lowest segregation energy by 0.04 eV on average (6% of the mean size, and at most 0.20 eV), and the change in the work of separation by 0.05 eV on average (5% of the mean size, and at most 0.39 eV). Harder searches on other potentials found a form over 0.05 eV lower, in the bulk or at the boundary, in none of 40 random cases, and on the faces in 1 of 40. This sort missed its lab check, of segregation energies in metals. Differences between guests' enthalpies in one metal were off by 0.43 eV, or 139% of their measured size. The median of three of our higher-energy boundaries stood for a polycrystal. Ours is the lowest site's energy at 0 K, while a measurement is made hot, and averages over many sites."], "members": [{"member": "B", "r²SCAN": -1.66, "PBEsol": -1.58, "RPBE": -1.5}, {"member": "C", "r²SCAN": -1.61, "PBEsol": -1.57, "RPBE": -1.47}, {"member": "N", "r²SCAN": -1.71, "PBEsol": -1.67, "RPBE": -1.56}, {"member": "Si", "r²SCAN": -0.35, "PBEsol": -0.27, "RPBE": -0.31}], "agreement": {"margin": 0.05, "all methods": {"on_each_member's_sign": {"agree": 4, "disagree": 0}, "on_each_pair's_order": {"agree": 4, "disagree": 0, "too_close_to_tell": 2}}, "PBEsol against r²SCAN": {"on_each_member's_sign": {"agree": 4, "disagree": 0}, "on_each_pair's_order": {"agree": 4, "disagree": 0, "too_close_to_tell": 2}, "mean_difference": 0.06, "mean_absolute_difference_as_percent_of_the_mean_size": 4.5, "mean_absolute_difference_in_changes_between_members_as_percent_of_their_mean_size": 3.9}, "RPBE against r²SCAN": {"on_each_member's_sign": {"agree": 4, "disagree": 0}, "on_each_pair's_order": {"agree": 4, "disagree": 0, "too_close_to_tell": 2}, "mean_difference": 0.122, "mean_absolute_difference_as_percent_of_the_mean_size": 9.2, "mean_absolute_difference_in_changes_between_members_as_percent_of_their_mean_size": 9.0}}}, {"quantity": "change in the ideal work of separation, in eV for each guest, when the boundary is parted into two free faces, with the guest in its lowest form on or just under either face", "methods_and_checks": ["r²SCAN relaxations, from a learned potential's search, with the other methods as single points on those structures, scaled to their own lattices. They're at 0 K, with one guest in a small periodic cell. In our tests on 14 cases in metals, twice the area moved the lowest segregation energy by 0.04 eV on average (6% of the mean size, and at most 0.20 eV), and the change in the work of separation by 0.05 eV on average (5% of the mean size, and at most 0.39 eV). Harder searches on other potentials found a form over 0.05 eV lower, in the bulk or at the boundary, in none of 40 random cases, and on the faces in 1 of 40. This sort passed its lab check, of the sign of a guest's effect on cohesion in metals. Most of those measurements are loose, and the size of the change is unchecked."], "members": [{"member": "B", "r²SCAN": -0.9, "PBEsol": -0.81, "RPBE": -0.77}, {"member": "C", "r²SCAN": -0.79, "PBEsol": -0.6, "RPBE": -0.72}, {"member": "N", "r²SCAN": -1.78, "PBEsol": -1.57, "RPBE": -1.79}, {"member": "Si", "r²SCAN": -1.33, "PBEsol": -1.28, "RPBE": -1.24}], "agreement": {"margin": 0.05, "all methods": {"on_each_member's_sign": {"agree": 4, "disagree": 0}, "on_each_pair's_order": {"agree": 5, "disagree": 0, "too_close_to_tell": 1}}, "PBEsol against r²SCAN": {"on_each_member's_sign": {"agree": 4, "disagree": 0}, "on_each_pair's_order": {"agree": 6, "disagree": 0}, "mean_difference": 0.135, "mean_absolute_difference_as_percent_of_the_mean_size": 11.2, "mean_absolute_difference_in_changes_between_members_as_percent_of_their_mean_size": 17.1}, "RPBE against r²SCAN": {"on_each_member's_sign": {"agree": 4, "disagree": 0}, "on_each_pair's_order": {"agree": 5, "disagree": 0, "too_close_to_tell": 1}, "mean_difference": 0.07, "mean_absolute_difference_as_percent_of_the_mean_size": 6.3, "mean_absolute_difference_in_changes_between_members_as_percent_of_their_mean_size": 12.9}}}]}